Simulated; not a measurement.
{"series": "Adsorption of compounds of Zr on bare monoclinic HfO₂(-111)", "what_changes": "the ligands", "about": "These values are gathered from the members' own records, and the series may have further members that aren't given here. A pair of members is compared in the methods that have both. The methods disagree on it if two put it in opposite orders, each by more than any stated margin, and it's otherwise too close to tell if one is within that margin. Signs are counted likewise. A percentage is null where the mean size is within the margin. Agreement between methods doesn't show that they're right.", "quantities": [{"quantity": "adsorption energy, in eV", "methods_and_checks": ["Plane-wave PAW DFT, with one adsorbate in a periodic slab's cell. A learned potential proposed the poses, r²SCAN+rVV10 relaxed the best, and the other functionals took its lowest structure, which they relaxed again on metals and left as it was elsewhere, so another form may be lower in them. Each value is for the lowest structure found in which the adsorbate stays whole, counted from the clean slab and the free adsorbate, and is negative for binding. A member that reacted in every start, or in effect in its lowest structure, is missing. Reactions weren't searched for and no barrier was calculated, so a member with no remark on a lower product may be only metastable too. Members can also differ in their cell, as each one's coverage shows, and unlike surfaces in their slab's thickness and in how fully they're ended."], "members": [{"member": "ZrCl4", "note": "0.8 per nm²; Zr bonded to the surface's O at 1.99 Å, with 1 Zr–Cl bond much stretched; its class is unchecked against measurements; its own record has a doubt", "r²SCAN+rVV10": -3.5, "rev-vdW-DF2": -2.93, "RPBE-D3": -2.52, "HSE06-D3": -3.76, "ωB97M-V": -3.78}, {"member": "Zr(NMe2)4", "note": "0.8 per nm²; Zr bonded to the surface's O at 2.18 Å; its class is unchecked against measurements", "r²SCAN+rVV10": -3.87, "rev-vdW-DF2": -3.16, "RPBE-D3": -3.02, "HSE06-D3": -4.03, "ωB97M-V": -4.21}, {"member": "ZrCp(NMe2)3", "note": "0.8 per nm²; Zr bonded to the surface's O at 2.20 Å; its class is unchecked against measurements", "r²SCAN+rVV10": -3.16, "rev-vdW-DF2": -2.45, "RPBE-D3": -2.29, "HSE06-D3": -3.3, "ωB97M-V": -3.52}], "agreement": {"margin": 0.05, "all methods": {"on_each_member's_sign": {"agree": 3, "disagree": 0}, "on_each_pair's_order": {"agree": 3, "disagree": 0}}, "rev-vdW-DF2 against r²SCAN+rVV10": {"on_each_member's_sign": {"agree": 3, "disagree": 0}, "on_each_pair's_order": {"agree": 3, "disagree": 0}, "mean_difference": 0.663, "mean_absolute_difference_as_percent_of_the_mean_size": 18.9, "mean_absolute_difference_in_changes_between_members_as_percent_of_their_mean_size": 19.7}, "RPBE-D3 against r²SCAN+rVV10": {"on_each_member's_sign": {"agree": 3, "disagree": 0}, "on_each_pair's_order": {"agree": 3, "disagree": 0}, "mean_difference": 0.9, "mean_absolute_difference_as_percent_of_the_mean_size": 25.6, "mean_absolute_difference_in_changes_between_members_as_percent_of_their_mean_size": 18.3}, "HSE06-D3 against r²SCAN+rVV10": {"on_each_member's_sign": {"agree": 3, "disagree": 0}, "on_each_pair's_order": {"agree": 3, "disagree": 0}, "mean_difference": -0.187, "mean_absolute_difference_as_percent_of_the_mean_size": 5.3, "mean_absolute_difference_in_changes_between_members_as_percent_of_their_mean_size": 16.9}, "ωB97M-V against r²SCAN+rVV10": {"on_each_member's_sign": {"agree": 3, "disagree": 0}, "on_each_pair's_order": {"agree": 3, "disagree": 0}, "mean_difference": -0.327, "mean_absolute_difference_as_percent_of_the_mean_size": 9.3, "mean_absolute_difference_in_changes_between_members_as_percent_of_their_mean_size": 11.3}}}]}